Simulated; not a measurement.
{"series": "Single impacts of O on a rearranged form of amorphous Si₃N₄ with F and NH, along the normal, aimed at a point 0.1 Å from the highest Si atom", "what_changes": "the impact's energy", "about": "These values are gathered from the members' own records, and the series may have further members that aren't given here. A pair of members is compared in the methods that have both. The methods disagree on it if two put it in opposite orders, each by more than any stated margin, and it's otherwise too close to tell if one is within that margin. Signs are counted likewise. A percentage is null where the mean size is within the margin. Agreement between methods doesn't show that they're right.", "quantities": [{"quantity": "the share of its energy that the projectile takes away, in %", "methods_and_checks": ["Each value is from one trajectory of a neutral atom into a slab at rest, by Born–Oppenheimer dynamics in VASP in the functional that is named. It hasn't been checked against measurements. The periodic cells are small, which can change what leaves and the damage. Such cells were tested against much larger ones with Ar, on a learned potential. Where either cell lost an atom off its top, both lost as many in about 70%. The counts of broken bonds differed by 28% of their mean. Bonds are judged by distance."], "members": [{"member": "5 eV", "note": "In r²SCAN: The O stays, and once relaxed lies 0.1 Å above the host's top, bonded to 1 Si and 1 N (1.44 to 1.63 Å). Nothing leaves within 279 fs. Once relaxed, atoms of the slab that have moved by over 1 Å: none. The furthest move is 0.86 Å. Bonds between its remaining atoms that are broken: 1 Si–N. New ones: none. Its own record lists a doubt.", "r²SCAN": 0.0}, {"member": "25 eV", "note": "In r²SCAN: The O stays, and once relaxed lies 0.1 Å beneath the host's top, bonded to 2 Si (1.63 to 1.67 Å). Nothing leaves within 224 fs. Once relaxed, atoms of the slab that have moved by over 1 Å: 1 Si, 1 N, 3 F and 1 H (the deepest began 1.7 Å beneath the host's top), of which 1 took a like atom's place. The furthest move is 2.86 Å. Bonds between its remaining atoms that are broken: 2 Si–N, 2 Si–F and 1 N–H. New ones: 1 Si–N, 1 Si–F, 1 N–N and 1 F–H (1.11 to 2.05 Å). Still in the cell, but no longer within a bond's length of the slab: HF. Its own record lists a doubt.", "r²SCAN": 0.0}]}, {"quantity": "the projectile's greatest depth beneath the host's highest atom, in Å", "methods_and_checks": ["Each value is from one trajectory of a neutral atom into a slab at rest, by Born–Oppenheimer dynamics in VASP in the functional that is named. It hasn't been checked against measurements."], "members": [{"member": "5 eV", "note": "Its own record lists a doubt.", "r²SCAN": 0.1}, {"member": "25 eV", "note": "Its own record lists a doubt.", "r²SCAN": 0.63}]}, {"quantity": "the greatest kinetic energy of any of the slab's atoms, in eV", "methods_and_checks": ["Each value is from one trajectory of a neutral atom into a slab at rest, by Born–Oppenheimer dynamics in VASP in the functional that is named. It hasn't been checked against measurements."], "members": [{"member": "5 eV", "note": "Its own record lists a doubt.", "r²SCAN": 1.75}, {"member": "25 eV", "note": "Its own record lists a doubt.", "r²SCAN": 9.91}]}, {"quantity": "the potential energy at the step with the greatest force on the projectile, in eV", "methods_and_checks": ["Single points in VASP on structures from one r²SCAN trajectory for each member, counted from the slab at rest and the projectile far away. All the methods share those structures, and what an impact leaves is partly chance, so their agreement doesn't make a jump between members a trend. No such energy has been checked against a measurement."], "members": [{"member": "5 eV", "note": "Its own record lists a doubt.", "r²SCAN": 2.13, "r²SCAN+rVV10": 2.0, "PBEsol": 0.99, "RPBE": 2.34}, {"member": "25 eV", "note": "Its own record lists a doubt.", "r²SCAN": 8.04, "r²SCAN+rVV10": 7.97, "PBEsol": 7.08, "RPBE": 8.17}], "agreement": {"margin": 0.2, "all methods": {"on_each_member's_sign": {"agree": 2, "disagree": 0}, "on_each_pair's_order": {"agree": 1, "disagree": 0}}, "r²SCAN+rVV10 against r²SCAN": {"on_each_member's_sign": {"agree": 2, "disagree": 0}, "on_each_pair's_order": {"agree": 1, "disagree": 0}, "mean_difference": -0.1, "mean_absolute_difference_as_percent_of_the_mean_size": 2.0, "mean_absolute_difference_in_changes_between_members_as_percent_of_their_mean_size": 1.0}, "PBEsol against r²SCAN": {"on_each_member's_sign": {"agree": 2, "disagree": 0}, "on_each_pair's_order": {"agree": 1, "disagree": 0}, "mean_difference": -1.05, "mean_absolute_difference_as_percent_of_the_mean_size": 20.6, "mean_absolute_difference_in_changes_between_members_as_percent_of_their_mean_size": 3.0}, "RPBE against r²SCAN": {"on_each_member's_sign": {"agree": 2, "disagree": 0}, "on_each_pair's_order": {"agree": 1, "disagree": 0}, "mean_difference": 0.17, "mean_absolute_difference_as_percent_of_the_mean_size": 3.3, "mean_absolute_difference_in_changes_between_members_as_percent_of_their_mean_size": 1.4}}}, {"quantity": "the lasting energy of the relaxed slab and of all that left it, in eV", "methods_and_checks": ["Single points in VASP on structures from one r²SCAN trajectory for each member, counted from the slab at rest and the projectile far away. All the methods share those structures, and what an impact leaves is partly chance, so their agreement doesn't make a jump between members a trend. No such energy has been checked against a measurement. The periodic cells are small, which can change what leaves and the damage. Such cells were tested against much larger ones with Ar, on a learned potential. Where either cell lost an atom off its top, both lost as many in about 70%. The counts of broken bonds differed by 28% of their mean. Bonds are judged by distance."], "members": [{"member": "5 eV", "note": "Its own record lists a doubt.", "r²SCAN": -2.79, "r²SCAN+rVV10": -2.87, "PBEsol": -3.47, "RPBE": -2.51}, {"member": "25 eV", "note": "Its own record lists a doubt.", "r²SCAN": -0.13, "r²SCAN+rVV10": -0.27, "PBEsol": -1.24, "RPBE": -0.15}], "agreement": {"margin": 0.3, "all methods": {"on_each_member's_sign": {"agree": 1, "disagree": 0, "too_close_to_tell": 1}, "on_each_pair's_order": {"agree": 1, "disagree": 0}}, "r²SCAN+rVV10 against r²SCAN": {"on_each_member's_sign": {"agree": 1, "disagree": 0, "too_close_to_tell": 1}, "on_each_pair's_order": {"agree": 1, "disagree": 0}, "mean_difference": -0.11, "mean_absolute_difference_as_percent_of_the_mean_size": 7.5, "mean_absolute_difference_in_changes_between_members_as_percent_of_their_mean_size": 2.3}, "PBEsol against r²SCAN": {"on_each_member's_sign": {"agree": 1, "disagree": 0, "too_close_to_tell": 1}, "on_each_pair's_order": {"agree": 1, "disagree": 0}, "mean_difference": -0.895, "mean_absolute_difference_as_percent_of_the_mean_size": 61.3, "mean_absolute_difference_in_changes_between_members_as_percent_of_their_mean_size": 16.2}, "RPBE against r²SCAN": {"on_each_member's_sign": {"agree": 1, "disagree": 0, "too_close_to_tell": 1}, "on_each_pair's_order": {"agree": 1, "disagree": 0}, "mean_difference": 0.13, "mean_absolute_difference_as_percent_of_the_mean_size": 10.3, "mean_absolute_difference_in_changes_between_members_as_percent_of_their_mean_size": 11.3}}}]}